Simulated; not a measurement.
{"formula": "Ba2YZn6", "space_group": "P6/mmm", "property": "Bader charges", "method": {"name": "r²SCAN, with Bader's analysis of the density", "program": "our DFT code", "known_error": "In our tests on over 100 crystals, our DFT code's and VASP's mean charges of an element differed by 0.01 e in the median, and by about 0.3 e at most, in perchlorates, where our DFT code's match a calculation with all the electrons."}, "notes": ["A Bader charge is not an oxidation state: in a salt it's usually smaller, and in an alloy it also counts how the atoms share the space.", "Our own script averages the atoms' charges, and gives any maximum of the density on a bond between two like atoms of a non-metal or metalloid to those atoms.", "Electrons between the atoms, as in an electride, count as an atom's unless the density has a maximum there."], "structure": {"cell": {"a": 8.096, "c": 3.939}, "sites": [["Ba", "2c", "1/3", "2/3", 0], ["Y", "1a", 0, 0, 0], ["Zn", "6k", 0.3156, 0, 0.5]], "relaxed_in": "r²SCAN", "starting_structure": "a guess, made by putting other elements into a known structure and scaling its cell"}, "values": {"mean_charges_e": {"Ba": 1.13, "Y": 1.62, "Zn": -0.65}, "mean_basin_volumes_Å3": {"Ba": 27.2, "Y": 18.8, "Zn": 25.1}}, "ground_state": {"method": "r²SCAN", "program": "our DFT code", "energy_above_hull_meV_per_atom": 116, "magnetic_order": "none"}, "run_times": {"this_property": ["Our DFT code, r²SCAN single point with Bader charges (9 atoms, 432 k-points): 20 s on 4 vCPUs (AMD EPYC)."]}}